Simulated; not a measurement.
{"step": "CH3CH(CH3)CH3* → CH3CH(CH2)CH3* + H*", "abbreviations": {"CH3CH(CH2)CH3": "isobutyl, C4H9"}, "face": "θ-CuAl₂(101)", "method": "r²SCAN+rVV10 single points in two plane-wave PAW programs, our DFT code and VASP 6.6.1 (at 600 eV, mostly on its GW or hard potentials, with real-space projectors and from a rough start in RPBE), on a saddle and the minima on its two sides, as rev-vdW-DF2 made them from a learned potential's path. They share the slab of 72 atoms, the k-mesh and the smearing. Both values are without spin, so that they can be compared. rev-vdW-DF2 found no moment at the saddle, though r²SCAN may have a lower, magnetic state. The minima needn't be the lowest states of the reactants and products, and a star marks what is adsorbed. This tests the programs, and says nothing of the functional's own error.", "bonded": {"before": "no bond to the slab", "top": "C to 1 Al; H to 1 Al and 1 Cu", "after": "C to 1 Al; H to 1 Al and 1 Cu"}, "top_above_the_minimum_before_it_eV": {"our DFT code": 1.392, "VASP": 1.383, "difference": "0.009 eV, 0.6% of their mean size"}, "top_above_the_minimum_after_it_eV": {"our DFT code": 1.124, "VASP": 1.119, "difference": "0.005 eV, 0.4% of their mean size"}, "run_times": ["r²SCAN+rVV10 single point on a slab in our DFT code, with a search for lower electronic states, 3 runs (86 atoms): 140 to 396 s each on 16 vCPUs (AMD EPYC, Intel Xeon)."]}